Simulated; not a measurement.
{"property": "how strain changes a point defect's energies", "host": "monoclinic HfO2", "formula": "HfO2", "defect": "F on a site of O paired with In on a site of Hf", "symbol": "F_O–In_Hf", "method": "Plane-wave PAW DFT, in a supercell of 144 sites with one k-point away from Γ, Gaussian smearing of 0.01 eV and no symmetry, at 0 K and without vibrations, dispersion or spin–orbit coupling. Each charge starts from its own lowest site, structure and spin, which a search of many sites, rebonded shapes and random moves had found in r²SCAN and HSE06, without strain and with an older build. HSE06 relaxed the atoms to 0.005 eV/Å without strain, and to 0.01 at each strain of the series. DD-r²SCAN, r²SCAN and HSEsol each moved the atoms again, without strain. Each method has its own lattice and elastic constants, and its cutoff's middle is 510 eV in HSE06, 570 eV in DD-r²SCAN, 570 eV in r²SCAN and 570 eV in HSEsol. DD-r²SCAN is a dielectric-dependent global hybrid on r²SCAN, whose 22.0% of exact exchange is the inverse of r²SCAN's optical permittivity. Each relaxed cell was searched for lower electronic states, with an open shell's net spin held. A strained one starts from the unstrained structure and magnetic order, so another form may come lower under strain. Dipoles come from the stress less the perfect supercell's, averaged over the defect's own symmetry. Charged formation energies have Kumagai and Oba's correction, with r²SCAN's static permittivity and its slope in the strain. Their dipoles take the band edge's own slope, in place of the program's estimated offset.", "known_error": "Against measurements, and as a share of their mean size, HSE06 missed the volumes of 12 dopants in Si, Ge, GaAs and diamond by 20% on average, the pressure shifts of 16 levels in Si, Ge, GaAs and InP by 19%, and the traceless dipoles of 6 defects in Si and diamond by 26%, with every clear sign right. Most of those levels' shifts are largely the band's own. No other host was checked, and so no oxide or nitride.", "definitions": "Strain and stress are positive in tension. The conventional cell's a lies along x and its b in the plane of x and y, and tensors are listed as xx, yy, zz, yz, xz and xy. The elastic dipole is minus the formation energy's slope in the strain, with the atoms' chemical potentials fixed. The relaxation volume is that energy's slope in the pressure, where 1 Å³ is 6.24 meV/GPa. It's the crystal's change of volume at a fixed number of sites. An atom's listed neighbours are only its nearest, and may leave out bonds that are over about a tenth longer. A charged defect's values depend on where its electrons go, and have the Fermi level tied to the valence band's top unless they name the conduction band. Where a strain splits either edge, dipoles and slopes take its mean, while the series takes the highest valence state and the lowest conduction one. Under biaxial strain the crystal is a film on the named plane with a free face, and under uniaxial stress a bar along the named direction with free sides, both by linear elasticity. The values hold only for the printed form and its copies under the host's symmetry. Any form on an unlike site or along an unlike bond wasn't strained, though it can lie close in energy and have slopes of the other sign.", "notes": ["All the methods share a supercell and k-point that needn't have the host's symmetry. Where an unpaired electron has nearly equal orbitals to choose from, that can pick one or turn the dipole.", "r²SCAN has no value for the charge +1, since a carrier spread over the supercell."], "host_crystal": {"space_group": "P2_1/c", "a_b_c_Å": {"HSE06": [5.127, 5.174, 5.302], "DD-r²SCAN": [5.102, 5.164, 5.274], "r²SCAN": [5.113, 5.182, 5.295], "HSEsol": [5.083, 5.153, 5.247]}, "β_in_HSE06_degrees": 99.6, "volume_per_atom_Å3": {"HSE06": 11.56, "DD-r²SCAN": 11.42, "r²SCAN": 11.53, "HSEsol": 11.3}, "bulk_modulus_GPa": {"HSE06": 209, "DD-r²SCAN": 202, "r²SCAN": 195, "HSEsol": 197}, "elastic_constants_in_HSE06_GPa": {"C11": 358, "C12": 180, "C13": 107, "C15": 45, "C22": 421, "C23": 174, "C25": -9, "C33": 305, "C35": 2, "C44": 97, "C46": -11, "C55": 101, "C66": 141}, "band_gap_eV": {"HSE06": 5.72, "DD-r²SCAN": 6.59, "r²SCAN": 4.59, "HSEsol": 5.64}, "gap_under_pressure_meV_per_GPa": {"HSE06": 0.4, "DD-r²SCAN": 7.8, "r²SCAN": 5.4, "HSEsol": 11.3}, "dipole_to_add_per_unit_charge_for_the_conduction_band_in_HSE06_eV": [0.9, 1.7, -2.1, 0.0, -2.7, 0.0]}, "states": [{"charge": 1, "net_spin_μB": 1, "structure_in_HSE06": {"point_group_within_0.04_Å": "1", "in_words": "One In has 6 O at 2.09 to 2.31 Å and 1 F at 2.38 Å, and lies 0.17 Å from a site of Hf, which in the perfect crystal has 7 neighbours at a mean 2.15 Å. One F has 2 Hf at 2.13 to 2.15 Å, 1 In at 2.38 Å and 1 O at 2.55 Å, and lies 0.15 Å from a site of O, which in the perfect crystal has 3 neighbours at a mean 2.08 Å. The largest moments, in μB, are 0.78 on O.", "nearest_atoms_Å": ["In -0.45 0.42 -1.02", "F 0.46 -0.45 1.00", "O 1.40 1.31 -0.67", "O -1.09 1.81 -2.46", "Hf 2.20 0.76 1.21", "Hf -0.90 -1.96 1.68", "O -1.51 1.87 0.24", "O -1.87 -0.85 0.05", "O 0.83 -1.25 -1.65", "O -1.50 -0.79 -2.67"]}, "Bader_charges_and_volumes_in_HSE06": "In +2.06 e and 11.1 Å³; F -0.81 e and 11.6 Å³; the perfect host's Hf +2.77 e and 9.8 Å³; the perfect host's O -1.39 e and 12.5 Å³", "elastic_dipole_eV": {"HSE06": [4.3, 5.3, 5.6, 0.7, 1.8, -0.3], "DD-r²SCAN": [3.6, 5.3, 4.5, 0.7, 1.8, -0.6], "HSEsol": [3.2, 4.8, 3.5, 0.6, 2.0, -0.1]}, "relaxation_volume_Å3": {"HSE06": 3.6, "DD-r²SCAN": 2.9, "HSEsol": 2.4}, "relaxation_volume_with_the_Fermi_level_at_the_conduction_band_Å3": {"HSE06": 3.7, "DD-r²SCAN": 4.2, "HSEsol": 4.2}, "slopes_of_the_formation_energy": {"meV_per_%_of_biaxial_strain": {"(0 0 1)": {"HSE06": -39, "DD-r²SCAN": -41, "HSEsol": -41}}, "meV_per_%_of_strain_under_uniaxial_stress": {"[1 0 0]": {"HSE06": -8, "DD-r²SCAN": -2, "HSEsol": 0}}}}, {"charge": 0, "net_spin_μB": 0, "structure_in_HSE06": {"point_group_within_0.1_Å": "1", "in_words": "One In has 6 O at 2.10 to 2.33 Å and 1 F at 2.37 Å, and lies on a site of Hf, which in the perfect crystal has 7 neighbours at a mean 2.15 Å. One F has 2 Hf at 2.13 to 2.15 Å and 1 In at 2.37 Å, and lies 0.15 Å from a site of O, which in the perfect crystal has 3 neighbours at a mean 2.08 Å.", "nearest_atoms_Å": ["In -0.41 0.38 -1.05", "F 0.42 -0.40 1.03", "O 1.36 1.41 -0.61", "O 0.75 -1.24 -1.69", "O -1.11 1.81 -2.45", "Hf 2.17 0.80 1.22", "Hf -0.93 -1.94 1.68", "O -1.91 -0.84 0.06", "O -1.53 1.88 0.23", "O -1.61 -0.78 -2.68"]}, "Bader_charges_and_volumes_in_HSE06": "In +2.05 e and 11.1 Å³; F -0.81 e and 11.6 Å³", "elastic_dipole_eV": {"HSE06": [4.7, 3.8, 3.7, -0.3, 1.2, 1.9], "DD-r²SCAN": [4.4, 3.5, 3.3, -0.3, 1.1, 2.0], "r²SCAN": [4.8, 4.0, 3.4, -0.2, 1.2, 1.9], "HSEsol": [4.5, 3.6, 3.6, -0.3, 1.2, 2.0]}, "relaxation_volume_Å3": {"HSE06": 3.0, "DD-r²SCAN": 2.8, "r²SCAN": 3.1, "HSEsol": 3.0}, "slopes_of_the_formation_energy": {"meV_per_%_of_biaxial_strain": {"(0 0 1)": {"HSE06": -47, "DD-r²SCAN": -45, "r²SCAN": -51, "HSEsol": -44}}, "meV_per_%_of_strain_under_uniaxial_stress": {"[1 0 0]": {"HSE06": -23, "DD-r²SCAN": -22, "r²SCAN": -23, "HSEsol": -21}}}}, {"charge": -2, "net_spin_μB": 0, "structure_in_HSE06": {"point_group_within_0.1_Å": "1", "in_words": "One In has 3 O at 2.11 to 2.36 Å and 1 Hf at 3.00 Å, and lies 0.81 Å from a site of Hf, which in the perfect crystal has 7 neighbours at a mean 2.15 Å. One F lies between the sites, with 1 Hf at 2.09 Å, 1 O at 2.25 Å, 1 Hf at 2.32 Å and 1 O at 2.47 Å. A site of O, which in the perfect crystal has 3 neighbours at a mean 2.08 Å, is empty, with 1 In at 1.38 Å and 2 Hf at 2.07 to 2.17 Å from its middle. The host's other largest moves are O by 0.51 Å.", "nearest_atoms_Å": ["In 0.68 0.96 0.67", "F -0.33 -1.17 -0.84", "Hf -1.49 -1.37 0.88", "O 0.26 2.97 1.18", "Hf -1.01 0.82 -1.81", "O 2.07 -0.26 1.94", "O 0.32 -0.35 -2.84", "O 0.59 1.96 -1.47", "O -2.61 -0.23 -0.74"]}, "Bader_charges_and_volumes_in_HSE06": "In +0.97 e and 18.6 Å³; F -0.84 e and 10.2 Å³", "elastic_dipole_eV": {"HSE06": [9.1, 7.1, 11.6, 0.8, 0.8, -0.4], "DD-r²SCAN": [9.4, 5.4, 14.5, 0.6, 0.9, -0.4], "r²SCAN": [9.6, 6.5, 14.1, 0.4, 1.0, -0.4], "HSEsol": [10.4, 5.0, 16.3, 0.7, 0.5, -0.2]}, "relaxation_volume_Å3": {"HSE06": 7.6, "DD-r²SCAN": 9.3, "r²SCAN": 9.4, "HSEsol": 10.7}, "relaxation_volume_with_the_Fermi_level_at_the_conduction_band_Å3": {"HSE06": 7.5, "DD-r²SCAN": 6.8, "r²SCAN": 7.7, "HSEsol": 7.0}, "slopes_of_the_formation_energy": {"meV_per_%_of_biaxial_strain": {"(0 0 1)": {"HSE06": -53, "DD-r²SCAN": -7, "r²SCAN": -23, "HSEsol": 0}}, "meV_per_%_of_strain_under_uniaxial_stress": {"[1 0 0]": {"HSE06": -45, "DD-r²SCAN": -58, "r²SCAN": -53, "HSEsol": -70}}}}], "levels": [{"transition": "(+1/0)", "above_the_valence_band_eV": {"HSE06": 0.35, "DD-r²SCAN": 0.83, "HSEsol": 0.29}, "growth_of_its_distance_from_the_valence_band_meV_per_GPa": {"HSE06": -4, "DD-r²SCAN": -1, "HSEsol": 4}, "growth_of_its_distance_from_the_conduction_band_meV_per_GPa": {"HSE06": 4, "DD-r²SCAN": 9, "HSEsol": 8}}, {"transition": "(0/-2)", "notes": ["These charges' lowest forms are different centres, on unlike sites, along unlike axes or with their parts exchanged. So this level and its shifts hold only if the defect can move from one to the other."], "above_the_valence_band_eV": {"HSE06": 5.26, "DD-r²SCAN": 5.83, "r²SCAN": 4.47, "HSEsol": 5.3}, "growth_of_its_distance_from_the_valence_band_meV_per_GPa": {"HSE06": 14, "DD-r²SCAN": 20, "r²SCAN": 20, "HSEsol": 24}, "growth_of_its_distance_from_the_conduction_band_meV_per_GPa": {"HSE06": -14, "DD-r²SCAN": -13, "r²SCAN": -14, "HSEsol": -13}}], "agreement_of_the_methods": "Each of the defect's volumes and slopes has 3 to 4 methods. Of the 13 that aren't close to zero, they differ on the sign of 1 (the biaxial slope for the charge -2 on (0 0 1)), and their range is a median 14% of the largest size. They agree on the order of the charges' volumes.", "series_in_HSE06": {"hydrostatic_pressure": {"volume_change_%": [-1.5, 0.0, 1.5], "pressure_GPa": [3.05, 0.0, -3.16], "band_gap_eV": [5.732, 5.718, 5.723], "charge_+1": {"change_in_formation_energy_meV": [60, 0, -80], "the_same_at_the_conduction_band_meV": [74, 0, -76], "mean_distance_from_In_to_its_6_nearest_O_Å": [2.167, 2.179, 2.191], "mean_distance_from_F_to_its_2_nearest_Hf_Å": [2.129, 2.139, 2.152]}, "charge_0": {"change_in_formation_energy_meV": [57, 0, -60], "mean_distance_from_In_to_its_6_nearest_O_Å": [2.177, 2.19, 2.203], "mean_distance_from_F_to_its_2_nearest_Hf_Å": [2.13, 2.14, 2.152]}, "charge_-2": {"change_in_formation_energy_meV": [163, 0, -133], "mean_distance_from_In_to_its_3_nearest_O_Å": [2.223, 2.238, 2.256], "mean_distance_from_F_to_its_2_nearest_Hf_Å": [2.206, 2.202, 2.196]}, "(+1/0)_above_the_valence_band_eV": [0.343, 0.346, 0.367], "(0/-2)_between_different_centres_above_the_valence_band_eV": [5.309, 5.256, 5.22]}, "biaxial_strain_on_(0 0 1)": {"strain_%": [-2.0, -1.0, 0.0, 1.0, 2.0], "stress_GPa": [-8.91, -4.41, 0.0, 4.24, 8.28], "volume_change_per_unit_strain": 1.08, "band_gap_eV": [5.882, 5.782, 5.718, 5.67, 5.63], "rise_of_the_valence_top_beyond_its_mean_slope_meV": [-37, -8, 0, -7, -28], "charge_+1": {"change_in_formation_energy_meV": [30, 28, 0, -48, -113], "the_same_at_the_conduction_band_meV": [194, 92, 0, -96, -202], "mean_distance_from_In_to_its_6_nearest_O_Å": [2.16, 2.169, 2.179, 2.189, 2.201], "mean_distance_from_F_to_its_2_nearest_Hf_Å": [2.106, 2.122, 2.139, 2.159, 2.181]}, "charge_0": {"change_in_formation_energy_meV": [79, 44, 0, -50, -107], "mean_distance_from_In_to_its_6_nearest_O_Å": [2.172, 2.18, 2.19, 2.201, 2.212], "mean_distance_from_F_to_its_2_nearest_Hf_Å": [2.106, 2.122, 2.14, 2.16, 2.182]}, "charge_-2": {"change_in_formation_energy_meV": [101, 46, 0, -57, -137], "mean_distance_from_In_to_its_3_nearest_O_Å": [2.205, 2.22, 2.238, 2.26, 2.289], "mean_distance_from_F_to_its_2_nearest_Hf_Å": [2.224, 2.216, 2.202, 2.184, 2.169]}, "(+1/0)_above_the_valence_band_eV": [0.395, 0.362, 0.346, 0.344, 0.353], "(0/-2)_between_different_centres_above_the_valence_band_eV": [5.268, 5.257, 5.256, 5.253, 5.241]}, "uniaxial_stress_along_[1 0 0]": {"strain_%": [-1.0, 0.0, 1.0], "stress_GPa": [-2.48, 0.0, 2.59], "volume_change_per_unit_strain": 0.49, "band_gap_eV": [5.737, 5.718, 5.7], "charge_+1": {"change_in_formation_energy_meV": [4, 0, -12], "the_same_at_the_conduction_band_meV": [23, 0, -30], "mean_distance_from_In_to_its_6_nearest_O_Å": [2.174, 2.179, 2.184], "mean_distance_from_F_to_its_2_nearest_Hf_Å": [2.131, 2.139, 2.149]}, "charge_0": {"change_in_formation_energy_meV": [21, 0, -24], "mean_distance_from_In_to_its_6_nearest_O_Å": [2.186, 2.19, 2.195], "mean_distance_from_F_to_its_2_nearest_Hf_Å": [2.132, 2.14, 2.149]}, "charge_-2": {"change_in_formation_energy_meV": [37, 0, -50], "mean_distance_from_In_to_its_3_nearest_O_Å": [2.24, 2.238, 2.237], "mean_distance_from_F_to_its_2_nearest_Hf_Å": [2.236, 2.202, 2.173]}, "(+1/0)_above_the_valence_band_eV": [0.363, 0.346, 0.334], "(0/-2)_between_different_centres_above_the_valence_band_eV": [5.265, 5.256, 5.243]}}, "run_times": ["HSE06 relaxation and search for lower states of the perfect supercell, in the DFT code (144 atoms): 42 s on one H200.", "HSE06 relaxation and search for lower states, in the DFT code, 3 runs (144 atoms): 42 to 49 s each on one H100.", "HSE06 relaxations and searches for lower states under strain of the perfect supercell, in the DFT code, 2 runs (144 atoms): 76 to 92 s each on one H200.", "HSE06 relaxations and searches for lower states under strain of the perfect supercell, in the DFT code (144 atoms): 138 s on one H100.", "HSE06 relaxations and searches for lower states under strain, in the DFT code, 3 runs (144 atoms): 271 to 326 s each on one H100.", "DD-r²SCAN relaxation and search for lower states of the perfect supercell, in the DFT code (144 atoms): 56 s on one H200.", "DD-r²SCAN relaxation and search for lower states, in the DFT code, 3 runs (144 atoms): 56 to 70 s each on one H100.", "r²SCAN relaxation and search for lower states of the perfect supercell, in the DFT code (144 atoms): 178 s on 16 vCPUs (AMD EPYC).", "r²SCAN relaxation and search for lower states, in the DFT code, 3 runs (144 atoms): 265 to 861 s each on 16 vCPUs (AMD EPYC 9755, Intel Xeon).", "HSEsol relaxation and search for lower states of the perfect supercell, in the DFT code (144 atoms): 58 s on one H100.", "HSEsol relaxation and search for lower states, in the DFT code, 3 runs (144 atoms): 55 to 65 s each on one H100."]}